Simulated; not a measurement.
{"formula": "Fr2PdF4", "space_group": "P4/mmm", "property": "orbital make-up of the electronic states", "method": {"name": "r²SCAN, with Löwdin's projections of the states", "program": "our DFT code", "known_error": "In our tests on 61 crystals, our DFT code and VASP agreed within 0.05 eV on a centre and 1 point on a share nine times in ten, but another choice of orbitals often changes a share by 10 to 60% of itself, and typically moves a centre by 0.1 eV, or by 0.3 for an early metal's d and 0.7 for a metal's p."}, "notes": ["Our DFT code projects the states on free atoms' orbitals, made orthogonal by Löwdin's method, and our own script averages over energy, so counts and shares are approximate.", "A shell's centre is the mean energy of the middle 80% of its filled states, over all its element's atoms, and its marks are the means around their 10% and 90% points. Its count includes its share of the bonds, so a formally empty shell has one too.", "What a shell has below the lowest energy that is counted, as in the 2s bands of N, O and F, is left out, so its count can be short.", "Energies are from the valence-band top, and states are counted down to −12 eV. A shell may have gaps between its marks, so its centre is a mean and needn't be a level. Weight in a distant band can pull a mark far out, and the centre too.", "The shares of the highest filled and the lowest empty state are means over any states that are degenerate with them. Those within 0.3 eV can differ, since a flatter band nearby can outweigh that state.", "The rest of the states lies in shells that aren't named, such as most elements' outer s, or in no orbital, as between the atoms. Most metals' empty p shells aren't projected on, so their neighbours' counts and shares take in part of that weight.", "The values leave out spin–orbit coupling.", "The remaining notes are on the crystal's structure and ground state.", "Nearly all the compounds of Fr from which the hull is built are copies of like elements' compounds, so a missing competing phase is likelier than usual.", "In our tests on compounds of Rh, Ir, Pd, Pt or Au with oxygen or a halogen, the gap in r²SCAN was typically 30 to 50% narrower than HSE06's, which may itself be too wide."], "structure": {"cell": {"a": 6.668, "c": 4.125}, "sites": [["Fr", "2e", 0, 0.5, 0.5], ["Pd", "1a", 0, 0, 0], ["F", "4j", 0.2093, 0.2093, 0]], "relaxed_in": "r²SCAN", "starting_structure": "a guess, made by putting other elements into another crystal's structure, with its cell estimated from like compounds, by learned potentials and a fit to DFT's volumes"}, "values": {"filled_shells": {"Pd 4d": {"electrons_per_atom": 8.4, "centre_eV": -1.27, "lower_mark_eV": -5.0, "upper_mark_eV": -0.2}, "F 2p": {"electrons_per_atom": 5.7, "centre_eV": -3.45, "lower_mark_eV": -5.3, "upper_mark_eV": -1.7}}, "shares_within_0.3_eV_of_the_valence_band_top_percent": {"Pd 4d": 72, "F 2p": 25, "the rest": 3}, "shares_within_0.3_eV_of_the_conduction_band_bottom_percent": {"Pd 4d": 61, "F 2p": 35, "the rest": 5}, "shares_of_the_highest_filled_state_percent": {"Pd 4d": 81, "F 2p": 9, "the rest": 10}, "shares_of_the_lowest_empty_state_percent": {"Pd 4d": 61, "F 2p": 33, "the rest": 6}}, "ground_state": {"method": "r²SCAN", "program": "our DFT code", "energy_above_hull_meV_per_atom": 0, "magnetic_order": "none"}, "run_times": {"this_property": ["Our DFT code, r²SCAN single point with density of states (7 atoms, 96 k-points, 1,134-point k-mesh for the density of states): 9 s on 16 vCPUs (Intel Xeon)."]}}